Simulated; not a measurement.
{"series": "Adsorption of AlMe2Cl on bixbyite Y₂O₃(111)", "what_changes": "how the surface is ended", "about": "These values are gathered from the members' own records, and the series may have further members that aren't given here. A pair of members is compared in the methods that have both. The methods disagree on it if two put it in opposite orders, each by more than any stated margin, and it's otherwise too close to tell if one is within that margin. Signs are counted likewise. A percentage is null where the mean size is within the margin. Agreement between methods doesn't show that they're right.", "quantities": [{"quantity": "adsorption energy, in eV", "methods_and_checks": ["Plane-wave PAW DFT, with one adsorbate in a periodic slab's cell. A learned potential proposed the poses, r²SCAN+rVV10 relaxed the best, and the other functionals took its lowest structure, which they relaxed again on metals and left as it was elsewhere, so another form may be lower in them. Each value is for the lowest structure found in which the adsorbate stays whole, counted from the clean slab and the free adsorbate, and is negative for binding. A member that reacted in every start, or in effect in its lowest structure, is missing. Reactions weren't searched for and no barrier was calculated, so a member with no remark on a lower product may be only metastable too. Members can also differ in their cell, as each one's coverage shows, and unlike surfaces in their slab's thickness and in how fully they're ended."], "members": [{"member": "bare bixbyite Y₂O₃(111)", "note": "0.5 per nm²; Al bonded to the surface's O at 1.77 Å, with 1 Al–Cl bond much stretched; counted from the monomer, though its vapour can be largely dimers; its class is unchecked against measurements; its own record has a doubt", "r²SCAN+rVV10": -3.6, "rev-vdW-DF2": -3.24, "RPBE-D3": -3.1, "HSE06-D3": -3.78, "ωB97M-V": -3.75}, {"member": "fluorinated bixbyite Y₂O₃(111), with 3.1 bridging F per nm²", "note": "0.5 per nm²; Cl bonded to the surface's Y at 2.80 Å; counted from the monomer, though its vapour can be largely dimers; its class is unchecked against measurements", "r²SCAN+rVV10": -3.03, "rev-vdW-DF2": -2.64, "RPBE-D3": -2.5, "HSE06-D3": -3.2, "ωB97M-V": -3.07}, {"member": "fluorinated bixbyite Y₂O₃(111), with 9.3 F per nm²", "note": "0.5 per nm²; Cl bonded to the surface's Y at 2.80 Å; counted from the monomer, though its vapour can be largely dimers; its class is unchecked against measurements", "r²SCAN+rVV10": -2.66, "rev-vdW-DF2": -2.26, "RPBE-D3": -2.05, "HSE06-D3": -2.78, "ωB97M-V": -2.69}, {"member": "hydroxylated bixbyite Y₂O₃(111), with 3.1 bridging OH per nm²", "note": "0.5 per nm²; Al bonded to the surface's O at 1.77 Å; counted from the monomer, though its vapour can be largely dimers; its class is unchecked against measurements", "r²SCAN+rVV10": -3.38, "rev-vdW-DF2": -2.97, "RPBE-D3": -2.89, "HSE06-D3": -3.55, "ωB97M-V": -3.42}], "agreement": {"margin": 0.05, "all methods": {"on_each_member's_sign": {"agree": 4, "disagree": 0}, "on_each_pair's_order": {"agree": 6, "disagree": 0}}, "rev-vdW-DF2 against r²SCAN+rVV10": {"on_each_member's_sign": {"agree": 4, "disagree": 0}, "on_each_pair's_order": {"agree": 6, "disagree": 0}, "mean_difference": 0.39, "mean_absolute_difference_as_percent_of_the_mean_size": 12.3, "mean_absolute_difference_in_changes_between_members_as_percent_of_their_mean_size": 5.0}, "RPBE-D3 against r²SCAN+rVV10": {"on_each_member's_sign": {"agree": 4, "disagree": 0}, "on_each_pair's_order": {"agree": 6, "disagree": 0}, "mean_difference": 0.532, "mean_absolute_difference_as_percent_of_the_mean_size": 16.8, "mean_absolute_difference_in_changes_between_members_as_percent_of_their_mean_size": 12.3}, "HSE06-D3 against r²SCAN+rVV10": {"on_each_member's_sign": {"agree": 4, "disagree": 0}, "on_each_pair's_order": {"agree": 6, "disagree": 0}, "mean_difference": -0.16, "mean_absolute_difference_as_percent_of_the_mean_size": 5.1, "mean_absolute_difference_in_changes_between_members_as_percent_of_their_mean_size": 5.7}, "ωB97M-V against r²SCAN+rVV10": {"on_each_member's_sign": {"agree": 4, "disagree": 0}, "on_each_pair's_order": {"agree": 6, "disagree": 0}, "mean_difference": -0.065, "mean_absolute_difference_as_percent_of_the_mean_size": 2.1, "mean_absolute_difference_in_changes_between_members_as_percent_of_their_mean_size": 11.4}}}]}